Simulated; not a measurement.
{"property": "ideal shear strength", "host": "BaSnO3", "host_structure": "cubic perovskite", "load": "shear on (0 0 1) along [1 0 0]", "series": ["Ideal strengths of cubic perovskite BaSnO3", "The ideal strength of cubic perovskite crystals in shear on (0 0 1) along [1 0 0]"], "definition": "The crystal's (0 0 1) planes, whose normal is z, are sheared evenly towards [1 0 0], which is x, with its atoms and the other five stresses relaxed. The ideal strength is the first peak of the true stress against the engineering strain, along a path that keeps the cell's periodicity and the symmetry that the load leaves. It is an upper bound for a crystal with no defects, and real ones usually fail far below it.", "method": "r²SCAN, PBEsol and RPBE each relaxed the crystal and followed its own path, in VASP 6.6.1 (a patched build), in a cell of 5 atoms with 256 k-points and Gaussian smearing of 0.07 eV. All values are from plane waves to 600 eV and the PAW datasets Ba_sv_GW, Sn_d_GW and O_GW_new. Stresses were corrected for the basis's Pulay stress. An optimiser of ours relaxed whatever the load's symmetry leaves free, until what was left should change the stress by about 1% or 0.02 GPa, though a point, even the peak, can be some 6% high where the crystal is about to give way. The highest point was then nudged, within that symmetry, and relaxed again more tightly. A fall of under 2% or 0.03 GPa isn't counted as a peak. The peak is the highest calculated point, so its strain can be off by half a step, and its stress can be about 2% low. HSE06 is a single point at r²SCAN's peak, on 54 k-points. Its stress is the slope of its energy along that path, with r²SCAN's change to the finer mesh added, so it only estimates its own peak. The runs had no spin, and at the highest stress a start from parallel moments found no lower state. r²SCAN's path was tested near its highest stress, and further back if it was unstable there. The test took the phonons by finite displacements (Phonopy), at the 4 wavevectors of a supercell of 20 atoms with 27 k-points, and long waves in every direction from the elastic constants under that stress. It misses instabilities at other wavevectors, and any that has healed by that strain. Wavevectors are in the conventional cell's reciprocal vectors. A long wave's stiffness isn't given where a phonon at Γ is imaginary. Gaps are those on the k-mesh. There is no spin–orbit coupling, zero-point motion or temperature.", "known_errors": "On the cases calculated so far, the main method missed its check against published measurements, most of them taken from abstracts or at second hand: a crystal's lowest limit in shear differed from the stress at an indenter's first pop-in by 38% (1.9 GPa) at the median of 22 crystals, and was the higher in 12, and the order was right in 83% of the pairs whose measurements differ by over 30%. In a sample of cases, a finer k-mesh with less smearing moved most peaks by under 1%, but several metals' by up to 7%. Where a curve pauses, the mesh can also decide whether that pause counts as the first peak, and so change the value severalfold. Single points in a second code, our DFT code, on the same structures gave most peak stresses within 2%, and all over 1 GPa within 6%. Where PBEsol's peak was estimated in the same way as HSE06's, as a test, it missed that functional's own by 1% at the median, but by over 10% in a few cases.", "peak_stress_GPa": {"r2SCAN": 26.4, "PBEsol": 24.3, "RPBE": 19.9, "HSE06": 26.4}, "agreement": "The methods span 6.5 GPa, or 27% of their mean size.", "strain_at_the_peak_percent": {"r2SCAN": 31.5, "PBEsol": 31.5, "RPBE": 29.9}, "how_the_path_ends": {"r2SCAN, PBEsol and RPBE": "The stress passes through a smooth peak."}, "earlier_instability": "In r²SCAN the path becomes unstable at about 16.2% strain and 17.1 GPa, which is 65% of its highest stress, by a soft phonon at q = (0.5, 0, 0.5). Beyond that the crystal would leave this path. It may fail there, or turn into a less symmetric form that carries more, which wasn't followed.", "peak_stress_over_modulus_under_this_load_r2SCAN": 0.253, "unstrained_crystal": {"space_group": "Pm-3m (221)", "conventional_cell_to_which_the_indices_refer": {"r2SCAN": {"a_ang": 4.133}, "PBEsol": {"a_ang": 4.122}, "RPBE": {"a_ang": 4.216}}, "modulus_under_this_load_from_the_elastic_constants_r2SCAN_GPa": 104, "the_same_from_a_parabola_through_the_path's_first_three_points_r2SCAN_GPa": 104, "structure_r2SCAN": {"cell_ang": [[4.133, 0.0, 0.0], [0.0, 4.133, 0.0], [0.0, 0.0, 4.133]], "atoms_ang": ["Ba 0.000 0.000 0.000", "Sn 2.067 2.067 2.067", "O 2.067 2.067 0.000", "O 0.000 2.067 2.067", "O 2.067 0.000 2.067"]}}, "path_r2SCAN": {"columns": ["strain_percent", "stress_GPa", "energy_meV_per_atom", "volume_change_percent", "strain_along_z_percent", "the_Ba–O_bond_that_stretches_most_ang", "gap_eV"], "rows": ["0.0 | 0.0 | 0.0 | 0.0 | 0.0 | 2.922 | 1.52", "1.4 | 1.46 | 0.9 | 0.0 | 0.0 | 2.943 | 1.5", "3.5 | 3.66 | 5.6 | 0.0 | 0.0 | 2.974 | 1.46", "7.0 | 7.33 | 22.6 | 0.1 | 0.2 | 3.028 | 1.32", "10.5 | 11.0 | 51.0 | 0.3 | 0.5 | 3.083 | 1.09", "14.0 | 14.8 | 91.1 | 0.6 | 0.9 | 3.139 | 0.8", "17.5 | 18.4 | 142.9 | 1.0 | 1.7 | 3.198 | 0.45", "21.0 | 21.8 | 206.3 | 1.6 | 2.8 | 3.26 | 0.08", "24.5 | 24.3 | 279.5 | 2.6 | 4.4 | 3.327 | 0.0", "28.0 | 26.1 | 360.8 | 3.8 | 6.7 | 3.398 | 0.0", "31.5 | 26.4 | 445.8 | 5.5 | 9.6 | 3.479 | 0.0", "35.0 | 25.5 | 529.0 | 7.5 | 12.9 | 3.565 | 0.0"]}, "tests_of_stability_r2SCAN": {"columns": ["strain_percent", "lowest_phonon", "stiffness_of_the_softest_long_wave_GPa"], "rows": ["10.5 | 2.29 THz at q = (0, 0.5, 0.5) | 82.2", "14.0 | 1.99 THz at q = (0.5, 0, 0.5) | 72.5", "17.5 | 1.54i THz at q = (0.5, 0, 0.5) | 60.7", "28.0 | 5.62i THz at Γ | –"]}, "path_PBEsol_strain_percent_and_stress_GPa": "0.0 0.0; 1.4 1.33; 3.5 3.33; 7.0 6.68; 10.5 10.1; 14.0 13.5; 17.5 16.7; 21.0 19.8; 24.5 22.4; 28.0 23.9; 31.5 24.3; 35.0 23.7", "path_RPBE_strain_percent_and_stress_GPa": "0.0 0.0; 1.4 1.2; 3.5 3.0; 7.0 5.97; 10.5 8.92; 14.0 11.9; 17.5 14.8; 21.0 17.3; 24.5 18.9; 28.0 19.8; 29.9 19.9; 31.5 19.9; 33.2 19.6; 35.0 19.1", "at_the_highest_stress_r2SCAN": {"space_group": "P2/m (10)", "stresses_xx_yy_zz_yz_xz_xy_GPa_tension_positive": [-0.01, -0.02, 0.04, 0.0, 26.4, 0.0], "bonds_in_the_cell_with_their_lengths_unstrained_and_here_ang": ["2 Ba–O: 2.92 to 3.48", "2 Sn–O: 2.07 to 2.36", "4 Ba–O: 2.92 to 3.13", "2 Sn–O: 2.07 to 2.07", "4 Ba–O: 2.92 to 2.87", "2 Sn–O: 2.07 to 1.99", "2 Ba–O: 2.92 to 2.63"], "structure": {"cell_ang": [[3.978, 0.0, 0.0], [0.0, 4.132, 0.0], [1.302, 0.0, 4.531]], "atoms_ang": ["Ba 0.000 0.000 0.000", "Sn 2.640 2.066 2.265", "O 1.989 2.066 0.000", "O 0.651 2.066 2.265", "O 2.640 0.000 2.265"]}}, "gaps_there_on_HSE06's_mesh_eV": {"HSE06": 0.0, "r2SCAN": 0.0}, "run_times": ["r²SCAN relaxation of the crystal, in VASP (5 atoms): 155 s on 16 vCPUs (Intel Xeon).", "r²SCAN relaxations along the path, in VASP (5 atoms): 583 s on 16 vCPUs (AMD EPYC).", "r²SCAN single point at the peak, and a trial of moments, in VASP (5 atoms): 170 s on 16 vCPUs (Intel Xeon).", "HSE06 single point at the peak, in VASP (5 atoms): 913 s on 32 vCPUs (AMD EPYC).", "r²SCAN single point at the peak, in VASP (5 atoms): 22 s on 16 vCPUs (AMD EPYC).", "r²SCAN phonons and stiffness of the unstrained crystal, in VASP (20 atoms): 426 s on 32 vCPUs (AMD EPYC).", "r²SCAN phonons and stiffness of the strained crystal, in VASP, 4 runs (20 atoms): 1,499 to 1,816 s each on 32 vCPUs (AMD EPYC).", "PBEsol relaxation of the crystal, in VASP (5 atoms): 21 s on 16 vCPUs (AMD EPYC).", "PBEsol relaxations along the path, in VASP (5 atoms): 324 s on 16 vCPUs (Intel Xeon).", "RPBE relaxation of the crystal, in VASP (5 atoms): 50 s on 16 vCPUs (AMD EPYC).", "RPBE relaxations along the path, in VASP (5 atoms): 397 s on 16 vCPUs (Intel Xeon)."]}